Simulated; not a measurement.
{"subject": "Diffusion of B along the coincidence interface of Cu(111) with bcc Ta(110)", "series": ["Solutes and the host's own atoms diffusing along the coincidence interface of Cu(111) with bcc Ta(110), in which the moving element changes", "Diffusion of B along interfaces of Cu (fcc), in which the liner or cap changes"], "method": "Plane-wave PAW r²SCAN, at a cutoff of 450 eV, with no spin–orbit coupling, zero-point energy, tunnelling or entropy. The periodic cell has 138 sites and one defect, 8.8 Å from its images. Its size is fixed, as are the atoms at its second interface, 14.7 Å away through the Cu and 9.3 Å on the other side. The perfect crystal's cell has 108 sites, and meshes that are about as dense. A learned potential proposed the defect's forms and the hops between them, some of several atoms at once, from 4.5 Å into the Cu, where heights are negative, to 1.0 Å beyond the interface. The guest wasn't tried on the sites of the Ta or inside that, where it may lie lower. An optimiser of ours then relaxed on r²SCAN's forces the forms that might be lowest, and the forms and saddles of the lowest routes, aiming at 0.03 eV/Å, on 5 k-points and with a Gaussian smearing of 0.25 eV. Those runs had no spin. Hops in which atoms pass from site to site in a ring round the cell were left out. Each relaxed hop was traced from end to end, in steps that move no atom by more than about 1 Å, so a short one may have no points but its ends and its top. No frequencies were calculated. Each energy is a single point on 31 k-points, with a search for lower electronic states, extrapolated from a smearing of 0.15 eV. There the program solves a few k-points and interpolates to the rest, and the search's trials take a coarser mesh. The other methods are such single points on r²SCAN's deciding structures, on 31 k-points, scaled to their own volume of Cu: PBEsol (360 eV, lengths × 0.9964) and RPBE (360 eV, lengths × 1.0269). Lengths, charges and moments are r²SCAN's. A route is a chain of hops that carries B on without end, at least partly along the named direction, and its migration barrier is its highest point over that defect's lowest form. Each activation energy counts from the lowest state in its own cell, so where the interface binds the mover it can have a higher one than the crystal and still carry more. An activation energy adds the cost of forming that defect from the lowest state of B in the same cell, with the host's atoms taken from or given to the perfect crystal. B was made to travel only as an interstitial.", "known_errors": "In random cases without a gap, a second search, twice as hard and on another potential, changed the easiest direction's value by 0.03 eV on average (2% of the mean value), and by over 0.1 eV in 4 of 32, and the other direction's by 0.02 eV on average (1% of the mean value), and by over 0.1 eV in 3 of 32. In tests, mostly of metals' grain boundaries, a new search in a cell of about twice the area changed the easiest direction's value by 0.15 eV on average (8% of the mean value), and by over 0.1 eV in 7 of 12, and the other direction's by 0.13 eV on average (6% of the mean value), and by over 0.1 eV in 3 of 11. One ordered boundary or interface at 0 K isn't a real one, which is more disordered and has many routes.", "lab_check": "This sort missed its lab check, of activation energies along wires' interfaces. Differences between liners or caps were off by 0.39 eV, or 128% of their measured size. Real liners and caps are often amorphous, and ours are crystals.", "clean_interface": {"method": "r²SCAN", "surface_cells_of_wire_and_partner": [14, 10], "angle_between_their_shortest_lattice_vectors_deg": 10.2, "wire_strain_percent": 0, "partner_principal_strains_percent": [3.1, -2.7], "wire_thickness_A": 14.7, "partner_thickness_A": 9.2, "wire_atoms_in_a_full_layer": 14, "wire_atoms_added_at_the_interface": 0, "wires_outer_layers": [{"atoms": 14, "spacing_from_the_partners_first_layer_A": 2.31}], "pairs_across_the_interface": {"Cu-Ta": {"shortest_A": 2.53, "within_3.62_A": {"pairs_per_nm2": 58.1, "mean_A": 2.99}}}, "work_of_separation_J_m2": 3.49, "work_of_parting_one_layer_within_the_wire_J_m2": 3.08, "found_by": "learned potentials' searches over translations and the number of the wire's atoms, with the lowest forms relaxed in r²SCAN. The orientation and termination were chosen, and the interface was kept sharp."}, "doubts": ["Some of these results are doubtful; see the notes after them."], "in_the_perfect_crystal": [{"defect": "B on a site", "searched": {"PET-MAD": {"starts": 5, "forms": 2}, "r²SCAN": {"forms": 2}}, "forms": [{"form": "A", "B": {"neighbours_A": {"Cu": [2.41, 2.41, 2.43, 2.44, 2.44, 2.46, 2.47, 2.49, 2.49, 2.5, 2.52, 2.53]}, "next_atom_beyond_those_A": 3.53, "Voronoi_volume_A3": 10.6, "from_the_nearest_Cu_site_A": 0.07, "Bader_charge_e": -0.37}, "over_the_lowest_form_eV": {"r²SCAN": 0.0}}], "lowest_form_over_the_lowest_state_of_B_here_eV": {"r²SCAN": 0.14, "PBEsol": 0.09, "RPBE": 0.42}}, {"defect": "B as an interstitial", "searched": {"PET-MAD": {"starts": 19, "forms": 1, "paths": 3}, "r²SCAN": {"forms": 1, "paths": 1}}, "forms": [{"form": "A", "B": {"neighbours_A": {"Cu": [1.94, 1.94, 1.94, 1.94, 1.94, 1.94]}, "next_atom_beyond_those_A": 3.11, "Voronoi_volume_A3": 7.3, "Bader_charge_e": -0.25}, "over_the_lowest_form_eV": {"r²SCAN": 0.0}}], "lowest_form_over_the_lowest_state_of_B_here_eV": {"r²SCAN": 0.0, "PBEsol": 0.0, "RPBE": 0.0}, "main_hops": [{"hop": 1, "between_forms": ["A", "A"], "atoms_that_move_A": [["B", 2.53]], "B_at_the_top": {"neighbours_A": {"Cu": [1.82, 1.82, 2.11, 2.12, 2.12, 2.12]}, "next_atom_beyond_those_A": 2.83, "Voronoi_volume_A3": 8.0, "Bader_charge_e": -0.16}, "top_over_its_two_ends_eV": {"r²SCAN": [0.96, 0.96]}, "top_over_the_lowest_form_eV": {"r²SCAN": 0.96}}], "lowest_route_in_any_direction": {"hops_in_a_repeat": 1, "repeat_A": 2.53, "highest_hop": 1, "migration_barrier_eV": {"r²SCAN": 0.96, "PBEsol": 0.98, "RPBE": 0.88}}}], "at_the_interface": [{"defect": "B on a site", "searched": {"PET-MAD": {"starts": 44, "forms": 30}, "r²SCAN": {"forms": 6}}, "forms": [{"form": "A", "B": {"height_A": -1.6, "neighbours_A": {"Cu": [2.16, 2.22, 2.22, 2.26, 2.31, 2.33, 2.4, 2.63, 2.76], "Ta": [2.34]}, "next_atom_beyond_those_A": 3.28, "Voronoi_volume_A3": 9.8, "from_the_nearest_Cu_site_A": 0.2, "Bader_charge_e": -0.54}, "over_the_lowest_form_eV": {"r²SCAN": 0.0}}], "lowest_form_over_the_lowest_state_of_B_here_eV": {"r²SCAN": 0.72, "PBEsol": 0.66, "RPBE": 1.1}}, {"defect": "B as an interstitial", "searched": {"PET-MAD": {"starts": 210, "forms": 46, "paths": 265}, "r²SCAN": {"forms": 11, "paths": 9, "further_tops_looked_at": 7}}, "forms": [{"form": "A", "B": {"height_A": 0.09, "neighbours_A": {"Cu": [2.01, 2.01, 2.11], "Ta": [2.19, 2.19, 2.4, 2.5]}, "next_atom_beyond_those_A": 2.86, "Voronoi_volume_A3": 9.6, "Bader_charge_e": -1.09}, "over_the_lowest_form_eV": {"r²SCAN": 0.0}}, {"form": "B", "B": {"height_A": 0.11, "neighbours_A": {"Cu": [2.03, 2.06, 2.08], "Ta": [2.19, 2.19, 2.43, 2.46]}, "next_atom_beyond_those_A": 3.06, "Voronoi_volume_A3": 9.9, "Bader_charge_e": -1.1}, "over_the_lowest_form_eV": {"r²SCAN": 0.02}}, {"form": "C", "B": {"height_A": 0.11, "neighbours_A": {"Cu": [2.04, 2.05, 2.09], "Ta": [2.19, 2.19, 2.43, 2.46]}, "next_atom_beyond_those_A": 3.11, "Voronoi_volume_A3": 9.9, "Bader_charge_e": -1.1}, "over_the_lowest_form_eV": {"r²SCAN": 0.05}}, {"form": "D", "B": {"height_A": 0.1, "neighbours_A": {"Cu": [2.02, 2.02, 2.1], "Ta": [2.19, 2.19, 2.39, 2.5]}, "next_atom_beyond_those_A": 2.96, "Voronoi_volume_A3": 9.7, "Bader_charge_e": -1.1}, "over_the_lowest_form_eV": {"r²SCAN": 0.05}}, {"form": "E", "B": {"height_A": 0.07, "neighbours_A": {"Cu": [1.96, 2.0, 2.19], "Ta": [2.2, 2.2, 2.35]}, "next_atom_beyond_those_A": 2.57, "Voronoi_volume_A3": 9.5, "Bader_charge_e": -1.07}, "over_the_lowest_form_eV": {"r²SCAN": 0.18}}, {"form": "F", "B": {"height_A": 0.56, "neighbours_A": {"Cu": [2.15, 2.28, 2.66], "Ta": [2.18, 2.18, 2.3, 2.32, 2.7]}, "next_atom_beyond_those_A": 3.11, "Voronoi_volume_A3": 10.6, "Bader_charge_e": -1.34}, "over_the_lowest_form_eV": {"r²SCAN": 0.21}}, {"form": "G", "B": {"height_A": 0.12, "neighbours_A": {"Cu": [1.95, 2.12, 2.13], "Ta": [2.15, 2.23, 2.41, 2.47]}, "next_atom_beyond_those_A": 3.0, "Voronoi_volume_A3": 9.8, "Bader_charge_e": -1.09}, "atoms_between_sites": ["B", "Cu"], "over_the_lowest_form_eV": {"r²SCAN": 0.26}}], "lowest_form_over_the_lowest_state_of_B_here_eV": {"r²SCAN": 0.0, "PBEsol": 0.0, "RPBE": 0.0}, "main_hops": [{"hop": 1, "between_forms": ["G", "F"], "atoms_that_move_A": [["B", 3.07]], "B_at_the_top": {"height_A": -0.37, "neighbours_A": {"Cu": [1.95, 1.96, 2.07, 2.23], "Ta": [2.18, 2.22]}, "next_atom_beyond_those_A": 3.11, "Voronoi_volume_A3": 10.0, "Bader_charge_e": -0.71}, "top_over_its_two_ends_eV": {"r²SCAN": [0.89, 0.94]}, "top_over_the_lowest_form_eV": {"r²SCAN": 1.15}}, {"hop": 2, "between_forms": ["C", "D"], "atoms_that_move_A": [["B", 2.7]], "B_at_the_top": {"height_A": -0.19, "neighbours_A": {"Cu": [1.9, 1.98, 2.08], "Ta": [2.14, 2.2]}, "next_atom_beyond_those_A": 2.51, "Voronoi_volume_A3": 9.6, "Bader_charge_e": -0.82}, "top": "A saddle that converged only to 0.24 eV/Å.", "top_over_its_two_ends_eV": {"r²SCAN": [1.2, 1.2]}, "top_over_the_lowest_form_eV": {"r²SCAN": 1.24}}, {"hop": 3, "between_forms": ["E", "G"], "atoms_that_move_A": [["B", 2.83]], "B_at_the_top": {"height_A": -0.38, "neighbours_A": {"Cu": [1.93, 1.98, 2.09, 2.19], "Ta": [2.17, 2.24]}, "next_atom_beyond_those_A": 3.07, "Voronoi_volume_A3": 9.9, "Bader_charge_e": -0.71}, "top_over_its_two_ends_eV": {"r²SCAN": [1.25, 1.17]}, "top_over_the_lowest_form_eV": {"r²SCAN": 1.43}}, {"hop": 4, "between_forms": ["E", "D"], "atoms_that_move_A": [["B", 2.69]], "B_at_the_top": {"height_A": -0.18, "neighbours_A": {"Cu": [1.88, 2.01, 2.13, 2.4], "Ta": [2.13, 2.22]}, "next_atom_beyond_those_A": 2.72, "Voronoi_volume_A3": 9.6, "Bader_charge_e": -0.83}, "top_over_its_two_ends_eV": {"r²SCAN": [1.27, 1.4]}, "top_over_the_lowest_form_eV": {"r²SCAN": 1.45}}], "lowest_route_along_[-101]": {"highest_hop": 4, "migration_barrier_eV": {"r²SCAN": 1.45, "PBEsol": 1.39, "RPBE": 1.29}}, "lowest_route_along_[1-21]": {"highest_hop": 4, "migration_barrier_eV": {"r²SCAN": 1.45, "PBEsol": 1.39, "RPBE": 1.29}}}], "result": {"in the perfect crystal": {"carried_in_r²SCAN_by": "B as an interstitial", "activation_energy_eV": {"r²SCAN": 0.96, "PBEsol": 0.98, "RPBE": 0.88}}, "along [-101]": {"carried_in_r²SCAN_by": "B as an interstitial", "activation_energy_eV": {"r²SCAN": 1.45, "PBEsol": 1.39, "RPBE": 1.29}}, "along [1-21]": {"carried_in_r²SCAN_by": "B as an interstitial", "activation_energy_eV": {"r²SCAN": 1.45, "PBEsol": 1.39, "RPBE": 1.29}}, "segregation_energy_eV_negative_if_bound": {"r²SCAN": -1.87, "PBEsol": -1.79, "RPBE": -1.84}, "easiest_top_over_the_lowest_state_in_the_perfect_crystal_eV": {"r²SCAN": -0.43, "PBEsol": -0.4, "RPBE": -0.56}, "easiest_direction_less_the_perfect_crystal_eV": {"r²SCAN": 0.49, "PBEsol": 0.42, "RPBE": 0.41}, "agreement": "The methods agree on the sign. In r²SCAN, PBEsol and RPBE the activation energy is higher along the interface. They span 0.08 eV, or 16% of the largest.", "with_the_segregation_energy_counted": {"about": "That difference plus the segregation energy is the change in the activation energy of the flux of B, while it's dilute and in equilibrium with the perfect crystal. A strongly bound one soon fills its sites, and then gains less.", "easiest_direction_less_the_perfect_crystal_eV": {"r²SCAN": -1.38, "PBEsol": -1.38, "RPBE": -1.43}, "agreement": "The methods agree on the sign. In r²SCAN, PBEsol and RPBE that flux has a lower activation energy along the interface. They span 0.05 eV, or 3% of the largest."}, "log10_rates": {"about": "The common logarithm of (kT/h) exp(−E/kT), per second, with that activation energy as E. The prefactor is assumed, and entropies and correlation are left out, so it may be off by a few powers of ten.", "at_100_C": {"easiest direction": {"r²SCAN": -6.7, "PBEsol": -5.9, "RPBE": -4.5, "spread": 2.2}, "perfect crystal": {"r²SCAN": -0.1, "PBEsol": -0.3, "RPBE": 1.0, "spread": 1.3}}, "at_400_C": {"easiest direction": {"r²SCAN": 2.3, "PBEsol": 2.7, "RPBE": 3.5, "spread": 1.2}, "perfect crystal": {"r²SCAN": 6.0, "PBEsol": 5.8, "RPBE": 6.6, "spread": 0.8}}}}, "structures": {"of": "B as an interstitial, at the interface, relaxed in r²SCAN", "cell_A": [[7.5846, 4.379, 0.0], [-2.5282, 8.7579, 0.0], [0.9129, 1.7468, 23.9855]], "interface_at_z_A": 11.99, "symbols": "Cu Cu Cu Cu Cu Cu Cu Cu Cu Cu Cu Cu Cu Cu Ta Ta Ta Ta Ta Ta Ta Ta Ta Ta Cu Cu Cu Cu Cu Cu Cu Cu Cu Cu Cu Cu Cu Cu Cu Cu Cu Cu Cu Cu Cu Cu Cu Cu Cu Cu Cu Cu Cu Cu Cu Cu Cu Cu Cu Cu Cu Cu Cu Cu Cu Cu Cu Cu Cu Cu Cu Cu Cu Cu Cu Cu Cu Cu Cu Cu Cu Cu Cu Cu Cu Cu Cu Cu Cu Cu Cu Cu Cu Cu Cu Cu Cu Cu Cu Cu Cu Cu Cu Cu Cu Cu Cu Cu Ta Ta Ta Ta Ta Ta Ta Ta Ta Ta Ta Ta Ta Ta Ta Ta Ta Ta Ta Ta Ta Ta Ta Ta Ta Ta Ta Ta Ta Ta B", "lowest_form_A": [[4.9, 8.84, 22.41], [6.29, 11.15, 22.4], [5.03, 13.2, 22.3], [6.22, 6.82, 22.32], [1.11, 6.77, 22.62], [0.08, 9.01, 22.3], [1.11, 2.26, 22.24], [7.39, 9.02, 22.46], [2.48, 8.84, 22.6], [1.38, 11.19, 22.22], [2.27, 4.45, 22.22], [3.82, 10.99, 22.42], [5.09, 4.63, 22.24], [3.55, 6.62, 22.31], [3.62, 4.77, 20.0], [0.04, 10.9, 20.0], [2.33, 9.19, 20.1], [1.36, 6.51, 20.11], [0.34, 3.87, 20.05], [6.9, 5.65, 20.02], [3.34, 11.82, 20.03], [-0.98, 8.27, 20.04], [5.62, 10.02, 20.08], [4.63, 7.39, 20.05], [5.31, 6.4, 0.5], [-1.03, 4.22, 0.58], [5.35, 10.82, 0.45], [6.58, 4.22, 0.39], [1.52, 4.19, 0.49], [0.24, 6.44, 0.6], [-0.98, 8.65, 0.37], [0.25, 2.02, 0.41], [2.8, 6.36, 0.55], [1.53, 8.63, 0.5], [2.8, 2.07, 0.33], [4.07, 8.58, 0.51], [2.8, 10.79, 0.41], [4.06, 4.23, 0.4], [6.6, 5.66, 2.5], [0.26, 3.46, 2.54], [-1.03, 5.67, 2.58], [5.33, 12.25, 2.48], [2.81, 3.48, 2.49], [1.51, 5.65, 2.58], [0.25, 7.88, 2.56], [1.55, 1.31, 2.46], [4.06, 5.65, 2.55], [2.77, 7.85, 2.55], [1.53, 10.06, 2.5], [5.29, 7.84, 2.58], [4.05, 10.05, 2.51], [5.33, 3.48, 2.48], [1.5, 7.1, 4.62], [2.77, 9.29, 4.59], [4.06, 2.73, 4.55], [2.78, 4.92, 4.59], [5.28, 9.28, 4.62], [4.06, 11.48, 4.55], [5.32, 4.92, 4.56], [4.02, 7.1, 4.62], [-1.02, 7.11, 4.61], [0.28, 0.55, 4.54], [6.57, 7.1, 4.58], [0.26, 9.31, 4.58], [1.53, 2.73, 4.56], [0.23, 4.91, 4.61], [2.75, 6.35, 6.7], [4.01, 8.53, 6.71], [2.78, 10.72, 6.61], [4.05, 4.18, 6.6], [6.55, 8.53, 6.65], [5.28, 10.72, 6.66], [6.59, 4.16, 6.58], [5.3, 6.36, 6.63], [0.23, 6.35, 6.68], [-1.01, 8.55, 6.64], [0.26, 1.98, 6.61], [1.5, 8.53, 6.67], [2.79, 1.98, 6.62], [1.49, 4.18, 6.64], [4.05, 5.64, 8.68], [5.31, 7.79, 8.74], [4.01, 9.95, 8.8], [2.78, 12.14, 8.6], [0.24, 3.42, 8.69], [-1.03, 5.57, 8.72], [5.26, 12.16, 8.67], [6.58, 5.6, 8.62], [1.48, 5.62, 8.8], [0.22, 7.79, 8.75], [1.49, 1.25, 8.68], [2.75, 7.77, 8.86], [1.51, 9.96, 8.67], [2.76, 3.48, 8.62], [5.34, 4.77, 10.6], [6.66, 6.91, 10.76], [5.32, 9.22, 10.86], [3.86, 11.33, 10.9], [1.57, 2.81, 10.73], [0.22, 4.78, 10.89], [-1.18, 6.96, 10.68], [5.25, 13.56, 10.75], [2.91, 5.01, 10.82], [1.36, 7.01, 10.99], [0.19, 9.37, 10.71], [4.2, 7.1, 10.89], [2.63, 9.17, 10.98], [1.44, 11.48, 10.56], [6.3, 7.94, 13.12], [5.25, 5.33, 13.08], [4.89, 12.22, 13.23], [4.01, 9.58, 13.18], [2.97, 6.97, 13.18], [1.92, 4.37, 13.11], [0.96, 1.72, 13.05], [1.81, 11.43, 13.07], [0.88, 8.8, 13.28], [-0.3, 6.2, 13.13], [0.34, 3.93, 15.4], [6.91, 5.7, 15.4], [-0.94, 8.31, 15.51], [5.65, 10.06, 15.46], [4.64, 7.42, 15.45], [3.61, 4.8, 15.4], [0.08, 10.94, 15.38], [3.34, 11.82, 15.47], [2.39, 9.18, 15.53], [1.34, 6.55, 15.48], [1.97, 4.35, 17.72], [0.96, 1.72, 17.72], [0.71, 8.72, 17.79], [-0.3, 6.1, 17.8], [6.27, 7.85, 17.75], [5.25, 5.23, 17.72], [1.7, 11.36, 17.73], [5.0, 12.24, 17.76], [4.0, 9.61, 17.79], [2.98, 6.98, 17.79], [-0.9, 8.38, 12.08]], "top_of_the_easiest_route_A": [[4.9, 8.84, 22.41], [6.29, 11.15, 22.4], [5.03, 13.2, 22.3], [6.22, 6.82, 22.32], [1.11, 6.77, 22.62], [0.08, 9.01, 22.3], [1.11, 2.26, 22.24], [7.39, 9.02, 22.46], [2.48, 8.84, 22.6], [1.38, 11.19, 22.22], [2.27, 4.45, 22.22], [3.82, 10.99, 22.42], [5.09, 4.63, 22.24], [3.55, 6.62, 22.31], [3.62, 4.77, 20.0], [0.04, 10.9, 20.0], [2.33, 9.19, 20.1], [1.36, 6.51, 20.11], [0.34, 3.87, 20.05], [6.9, 5.65, 20.02], [3.34, 11.82, 20.03], [-0.98, 8.27, 20.04], [5.62, 10.02, 20.08], [4.63, 7.39, 20.05], [5.25, 6.43, 0.5], [-1.09, 4.26, 0.57], [5.28, 10.86, 0.45], [6.52, 4.25, 0.39], [1.46, 4.22, 0.5], [0.18, 6.48, 0.57], [-1.04, 8.69, 0.37], [0.19, 2.06, 0.41], [2.74, 6.4, 0.56], [1.46, 8.67, 0.49], [2.74, 2.1, 0.34], [4.01, 8.62, 0.51], [2.74, 10.83, 0.4], [3.99, 4.26, 0.39], [6.48, 5.72, 2.5], [0.15, 3.52, 2.54], [-1.15, 5.74, 2.56], [5.21, 12.32, 2.48], [2.69, 3.54, 2.5], [1.4, 5.72, 2.56], [0.12, 7.95, 2.54], [1.42, 1.37, 2.48], [3.94, 5.71, 2.55], [2.65, 7.92, 2.54], [1.4, 10.13, 2.5], [5.18, 7.9, 2.56], [3.92, 10.12, 2.5], [5.2, 3.55, 2.47], [1.33, 7.21, 4.6], [2.59, 9.39, 4.58], [3.87, 2.83, 4.57], [2.61, 5.01, 4.58], [5.11, 9.38, 4.57], [3.85, 11.58, 4.53], [5.14, 5.01, 4.57], [3.86, 7.2, 4.59], [-1.2, 7.21, 4.59], [0.09, 0.62, 4.57], [6.41, 7.19, 4.57], [0.07, 9.4, 4.6], [1.36, 2.82, 4.57], [0.07, 5.01, 4.58], [2.53, 6.49, 6.64], [3.78, 8.67, 6.65], [2.52, 10.84, 6.63], [3.81, 4.29, 6.62], [6.33, 8.68, 6.59], [5.01, 10.87, 6.59], [6.33, 4.27, 6.62], [5.08, 6.49, 6.61], [0.01, 6.49, 6.63], [-1.26, 8.65, 6.69], [0.03, 2.08, 6.61], [1.27, 8.66, 6.69], [2.54, 2.09, 6.67], [1.28, 4.29, 6.61], [3.78, 5.8, 8.64], [5.04, 7.99, 8.64], [3.69, 10.13, 8.73], [2.46, 12.26, 8.67], [-0.04, 3.55, 8.6], [-1.39, 5.84, 8.55], [4.97, 12.33, 8.77], [6.28, 5.72, 8.62], [1.22, 5.76, 8.68], [-0.05, 7.93, 8.78], [1.2, 1.39, 8.77], [2.47, 7.93, 8.8], [1.2, 10.1, 8.77], [2.48, 3.58, 8.68], [4.97, 4.94, 10.61], [6.22, 7.11, 10.62], [4.93, 9.47, 10.72], [3.62, 11.56, 10.92], [1.11, 3.01, 10.84], [-0.36, 5.06, 10.48], [-1.37, 7.29, 10.85], [4.91, 13.82, 10.9], [2.62, 5.12, 10.71], [1.16, 7.11, 10.91], [-0.17, 9.45, 10.84], [3.86, 7.28, 10.77], [2.38, 9.33, 10.99], [1.06, 11.58, 10.79], [6.54, 7.9, 13.03], [5.38, 5.26, 13.09], [5.0, 12.19, 13.17], [4.11, 9.47, 13.16], [2.93, 6.87, 13.11], [2.25, 4.14, 13.31], [1.06, 1.61, 13.16], [2.01, 11.24, 13.16], [0.81, 8.7, 13.19], [-0.25, 6.15, 13.18], [0.4, 3.86, 15.46], [6.96, 5.63, 15.42], [-0.89, 8.24, 15.45], [5.71, 10.0, 15.48], [4.7, 7.38, 15.38], [3.75, 4.75, 15.48], [0.18, 10.84, 15.45], [3.45, 11.74, 15.48], [2.44, 9.1, 15.48], [1.42, 6.48, 15.47], [2.0, 4.32, 17.75], [0.98, 1.69, 17.74], [0.74, 8.69, 17.78], [-0.27, 6.06, 17.8], [6.3, 7.83, 17.75], [5.28, 5.21, 17.73], [1.76, 11.32, 17.75], [5.04, 12.2, 17.76], [4.03, 9.57, 17.79], [3.0, 6.96, 17.77], [0.96, 4.9, 11.81]]}, "notes_on_the_results": {"doubts": ["For B as an interstitial, at the interface: at its highest point in either direction the two sides have sheared by 0.5 Å, which one defect couldn't do to a wide interface, so that barrier may depend on the cell's width."]}, "run_times": ["search for forms and paths on the learned potential PET-MAD, 16 runs (108 to 139 atoms): 3 to 397 s each on 8 vCPUs (AMD EPYC, Intel Xeon).", "search for forms and paths on the learned potential PET-MAD (139 atoms): 4,267 s on 16 vCPUs (AMD EPYC).", "force constants on the learned potential PET-MAD, from which DFT's optimiser starts, 12 runs (138 to 139 atoms): 40 to 213 s each on 8 vCPUs (AMD EPYC, Intel Xeon).", "r²SCAN relaxations of forms, paths and saddles in the DFT code, 14 runs (138 to 139 atoms): 24 to 173 s each on one H100.", "r²SCAN single point, with a search for lower electronic states, in the DFT code, 15 runs (108 to 139 atoms): 35 to 65 s each on one H100.", "PBEsol stresses of the perfect crystal, for its lattice, in the DFT code (1 atoms): 4 s on 16 vCPUs (AMD EPYC).", "PBEsol single point, with a search for lower electronic states, in the DFT code, 5 runs (138 to 139 atoms): 27 to 29 s each on one H100.", "RPBE stresses of the perfect crystal, for its lattice, in the DFT code (1 atoms): 5 s on 16 vCPUs (AMD EPYC).", "RPBE single point, with a search for lower electronic states, in the DFT code, 5 runs (138 to 139 atoms): 29 to 33 s each on one H100.", "r²SCAN single point, with a search for lower electronic states, in the DFT code (138 atoms): 64 s on one H200.", "PBEsol single point, with a search for lower electronic states, in the DFT code (138 atoms): 25 s on one H200.", "RPBE single point, with a search for lower electronic states, in the DFT code (138 atoms): 27 s on one H200.", "r²SCAN relaxations of forms, paths and saddles in the DFT code, 3 runs (108 to 109 atoms): 324 to 870 s each on 8 vCPUs (AMD EPYC 9755, Intel Xeon).", "PBEsol single point, with a search for lower electronic states, in the DFT code, 4 runs (108 to 109 atoms): 311 to 765 s each on 8 vCPUs (AMD EPYC, AMD EPYC 9755).", "RPBE single point, with a search for lower electronic states, in the DFT code, 4 runs (108 to 109 atoms): 339 to 686 s each on 8 vCPUs (AMD EPYC, AMD EPYC 9755).", "r²SCAN single point, with a search for lower electronic states, in the DFT code (108 atoms): 371 s on 16 vCPUs (AMD EPYC)."]}